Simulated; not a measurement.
{"series": "The 180° wall on (010), with the tetragonal pattern kept and the polar layers in register, moving so that each oxygen stays within its own tetrahedron of cations, with Y in place of a cation, with a charge of −1, at (0, 0, 0) of the non-polar parent's cell, in a supercell of 216 sites", "what_changes": "the crystal", "about": "These values are gathered from the members' own records, and the series may have further members that aren't given here. A pair of members is compared in the methods that have both. The methods disagree on it if two put it in opposite orders, each by more than any stated margin, and it's otherwise too close to tell if one is within that margin. Signs are counted likewise. A percentage is null where the mean size is within the margin. Agreement between methods doesn't show that they're right.", "quantities": [{"quantity": "the defect's binding energy to the wall, in eV", "methods_and_checks": ["Plane-wave PAW DFT at 0 K in the DFT code. The structures are r²SCAN+rVV10's, and the other methods are single points on those, scaled to their own lattices. No measured binding energy was found. In cells of 1.5 to 2.25 times the area, those of 54 cases in wurtzites changed on average by 7% of their mean size (one more took another form), three in PbTiO₃ by 27% and nine in HfO₂ by 23%."], "members": [{"member": "HfO₂", "r²SCAN+rVV10": 0.025, "r²SCAN": 0.023, "PBEsol": 0.025, "LDA": 0.029, "HSE06": 0.022}, {"member": "Hf₀.₅Zr₀.₅O₂ (ordered, in planes that alternate along c)", "note": "At its lowest place the wall is partway through a step. Holding it there costs more for a larger area, so the binding depends on the defects' spacing.", "r²SCAN+rVV10": 0.111, "r²SCAN": 0.056, "PBEsol": 0.128, "LDA": 0.255, "HSE06": 0.081}], "agreement": {"margin": 0.02, "all methods": {"on_each_member's_sign": {"agree": 2, "disagree": 0}, "on_each_pair's_order": {"agree": 1, "disagree": 0}}, "r²SCAN against r²SCAN+rVV10": {"on_each_member's_sign": {"agree": 2, "disagree": 0}, "on_each_pair's_order": {"agree": 1, "disagree": 0}, "mean_difference": -0.0285, "mean_absolute_difference_as_percent_of_the_mean_size": 41.9, "mean_absolute_difference_in_changes_between_members_as_percent_of_their_mean_size": 61.6}, "PBEsol against r²SCAN+rVV10": {"on_each_member's_sign": {"agree": 2, "disagree": 0}, "on_each_pair's_order": {"agree": 1, "disagree": 0}, "mean_difference": 0.0085, "mean_absolute_difference_as_percent_of_the_mean_size": 12.5, "mean_absolute_difference_in_changes_between_members_as_percent_of_their_mean_size": 19.8}, "LDA against r²SCAN+rVV10": {"on_each_member's_sign": {"agree": 2, "disagree": 0}, "on_each_pair's_order": {"agree": 1, "disagree": 0}, "mean_difference": 0.074, "mean_absolute_difference_as_percent_of_the_mean_size": 108.8, "mean_absolute_difference_in_changes_between_members_as_percent_of_their_mean_size": 162.8}, "HSE06 against r²SCAN+rVV10": {"on_each_member's_sign": {"agree": 2, "disagree": 0}, "on_each_pair's_order": {"agree": 1, "disagree": 0}, "mean_difference": -0.0165, "mean_absolute_difference_as_percent_of_the_mean_size": 24.3, "mean_absolute_difference_in_changes_between_members_as_percent_of_their_mean_size": 31.4}}}, {"quantity": "the highest climb to pass the defect, in the harder direction, less the clean wall's barrier, in eV", "methods_and_checks": ["Plane-wave PAW DFT at 0 K in the DFT code. The structures are r²SCAN+rVV10's, and the other methods are single points on those, scaled to their own lattices. These barriers are for a periodic cell, and none has been checked against a measurement. In AlN eight defects' effects on one changed by 100% of their mean size, on average, in a cell of twice the area."], "members": [{"member": "HfO₂", "note": "Band 2 has a well on its way. Between its images the highest climbs, upwards and downwards, are 0.07 and 0.21 eV in r²SCAN+rVV10, while the other values count only its top and its ends. The LDA's value may leave out a well halfway through the step.", "r²SCAN+rVV10": 0.198, "r²SCAN": 0.166, "PBEsol": 0.192, "LDA": 0.239, "HSE06": 0.155}, {"member": "Hf₀.₅Zr₀.₅O₂ (ordered, in planes that alternate along c)", "note": "At its lowest place the wall is partway through a step. Holding it there costs more for a larger area, so the binding depends on the defects' spacing. The LDA's value may leave out a well halfway through the step.", "r²SCAN+rVV10": 0.284, "r²SCAN": 0.203, "PBEsol": 0.296, "LDA": 0.461, "HSE06": 0.217}], "agreement": {"margin": 0.02, "all methods": {"on_each_member's_sign": {"agree": 2, "disagree": 0}, "on_each_pair's_order": {"agree": 1, "disagree": 0}}, "r²SCAN against r²SCAN+rVV10": {"on_each_member's_sign": {"agree": 2, "disagree": 0}, "on_each_pair's_order": {"agree": 1, "disagree": 0}, "mean_difference": -0.0565, "mean_absolute_difference_as_percent_of_the_mean_size": 23.4, "mean_absolute_difference_in_changes_between_members_as_percent_of_their_mean_size": 57.0}, "PBEsol against r²SCAN+rVV10": {"on_each_member's_sign": {"agree": 2, "disagree": 0}, "on_each_pair's_order": {"agree": 1, "disagree": 0}, "mean_difference": 0.003, "mean_absolute_difference_as_percent_of_the_mean_size": 3.7, "mean_absolute_difference_in_changes_between_members_as_percent_of_their_mean_size": 20.9}, "LDA against r²SCAN+rVV10": {"on_each_member's_sign": {"agree": 2, "disagree": 0}, "on_each_pair's_order": {"agree": 1, "disagree": 0}, "mean_difference": 0.109, "mean_absolute_difference_as_percent_of_the_mean_size": 45.2, "mean_absolute_difference_in_changes_between_members_as_percent_of_their_mean_size": 158.1}, "HSE06 against r²SCAN+rVV10": {"on_each_member's_sign": {"agree": 2, "disagree": 0}, "on_each_pair's_order": {"agree": 1, "disagree": 0}, "mean_difference": -0.055, "mean_absolute_difference_as_percent_of_the_mean_size": 22.8, "mean_absolute_difference_in_changes_between_members_as_percent_of_their_mean_size": 27.9}}}]}